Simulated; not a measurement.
{"formula": "Rb4HgCl6", "space_group": "R-3c", "property": "Bader charges", "method": {"name": "r²SCAN+rVV10, with Bader's analysis of the density", "program": "our DFT code", "known_error": "In our tests on over 100 crystals, our DFT code's and VASP's mean charges of an element differed by 0.01 e in the median, and by about 0.3 e at most, in perchlorates, where our DFT code's match a calculation with all the electrons."}, "notes": ["A Bader charge is not an oxidation state: in a salt it's usually smaller, and in an alloy it also counts how the atoms share the space.", "Our own script averages the atoms' charges, and gives any maximum of the density on a bond between two like atoms of a non-metal or metalloid to those atoms.", "The values leave out spin–orbit coupling.", "The remaining notes are on the crystal's structure and ground state.", "The gap of a halide in r²SCAN+rVV10 is typically 25 to 35% too narrow, by our tests."], "structure": {"cell": {"a": 12.351, "c": 15.501}, "sites": [["Rb", "6a", 0, 0, 0.25], ["Rb", "18e", 0.3774, 0, 0.25], ["Hg", "6b", 0, 0, 0], ["Cl", "36f", 0.0301, 0.1919, 0.3992]], "relaxed_in": "r²SCAN+rVV10", "starting_structure": "a guess, made by putting other elements into another crystal's structure, and relaxing or resizing it with learned potentials"}, "values": {"mean_charges_e": {"Rb": 0.86, "Hg": 0.91, "Cl": -0.73}, "mean_basin_volumes_Å3": {"Rb": 27.5, "Hg": 19.6, "Cl": 33.6}}, "ground_state": {"method": "r²SCAN+rVV10", "program": "our DFT code", "energy_above_hull_meV_per_atom": 0, "magnetic_order": "none"}, "notes_on_the_results": {"notes": ["The basins leave out 3% of the cell, where the density is under 0.001 electrons per bohr³."]}, "run_times": {"this_property": ["Our DFT code, r²SCAN+rVV10 single point with Bader charges (22 atoms, 54 k-points): 19 s on 16 vCPUs (Intel Xeon)."]}}